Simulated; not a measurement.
{"formula": "Ca3Sc2(SeO3)6", "space_group": "R-3c", "property": "lattice thermal conductivity", "of": {"temperature_K": 300}, "method": {"name": "the phonons' Boltzmann equation with three-phonon, four-phonon and isotope scattering, and wave-like tunnelling between branches, on forces from r²SCAN", "program": "The DFT code, phono3py 4.13 and FourPhonon 1.3, with our own scripts for the force constants", "known_error": "In our test of r²SCAN near 300 K on 44 crystals that are bonded in three dimensions, it lay typically 13% above single crystals' measured values and 50% above polycrystals', and one in ten was off by a factor of 2."}, "notes": ["The crystal is taken as perfectly ordered, and any mixing of its elements on one kind of site, as in a solid solution, would usually lower the conductivity, and greatly if their masses differ widely.", "The conductivity is a mean over directions, for the perfect lattice as it is at 0 K, whether or not that survives to this temperature.", "The force constants were fitted to the forces in 26 randomly displaced supercells, with Born charges found by perturbation theory with r²SCAN.", "The strongest bonds set the cubic forces' share, which says little of a loosely held atom.", "The carriers' medians are weighted by the heat that each mode carries, and that of the free path needn't be the product of the other two. These medians follow whichever modes still carry the heat, so more scattering can raise them.", "Branches are counted from the lowest at each wavevector.", "The phonons' mesh has 75 wavevectors, and a listed mode's share of the heat is that of all its equivalent wavevectors together. The modes nearest Γ also stand for the longer waves that the mesh misses, so their shares, and those of the lowest frequencies, depend on the mesh.", "Tunnelling between branches is in the conductivity, and is left out of the shares of the heat and of the medians.", "An element's sites are numbered in the order in which the structure lists them.", "Wavevectors q are in the reciprocal axes of the conventional cell.", "The remaining notes are on the crystal's structure and ground state.", "The gap in r²SCAN is typically 20 to 30% too narrow, by our tests."], "values": {"conductivity_W_per_m_K": 1.6, "conductivity_by_axis_W_per_m_K": {"a": 1.8, "b": 1.8, "c": 1.2}, "isotopically_pure_conductivity_W_per_m_K": 1.6, "conductivity_in_100_nm_grains_W_per_m_K": 1.3, "conductivity_by_axis_within_one_100_nm_grain_W_per_m_K": {"a": 1.5, "b": 1.5, "c": 1.0}, "frequency_below_which_heat_is_carried_in_100_nm_grains_cm-1": {"50%": 48, "90%": 126}, "percent_of_heat_by_the_lowest_three_branches_in_100_nm_grains": 59, "lattice_thermal_diffusivity_mm2_per_s": 0.75, "isochoric_heat_capacity_MJ_per_m3_K": 2.14, "heat_carriers": {"median_free_path_nm": 23, "median_speed_km_per_s": 2.5, "median_lifetime_ps": 6.9, "percent_of_heat_capacity_that_carries_half_the_heat": 0.48}, "frequency_below_which_heat_is_carried_cm-1": {"50%": 46, "90%": 107}, "percent_of_heat_by_frequency_cm-1": {"0 to 50": 63, "50 to 75": 21, "75 to 100": 5, "100 to 125": 4, "125 to 150": 1, "150 to 175": 1, "175 to 200": 0, "200 to 225": 1, "over 225": 5}, "percent_of_heat_by_branch": {"1": 19, "2": 22, "3": 24, "4": 5, "5": 11, "6": 2, "7 to 174": 17}, "modes_that_carry_the_most_heat": [{"branch": 2, "at": "q = (1/5, 0, 0)", "equivalent_wavevectors": 6, "frequency_cm-1": 26, "speed_km_per_s": 3.0, "lifetime_ps": 20, "percent_of_heat": 10.5}, {"branch": 3, "at": "q = (1/5, 0, 0)", "equivalent_wavevectors": 6, "frequency_cm-1": 46, "speed_km_per_s": 4.7, "lifetime_ps": 8.1, "percent_of_heat": 10.4}, {"branch": 1, "at": "q = (1/5, 0, 0)", "equivalent_wavevectors": 6, "frequency_cm-1": 26, "speed_km_per_s": 2.8, "lifetime_ps": 15, "percent_of_heat": 6.6}, {"branch": 5, "at": "q = (1/5, 0, 1)", "equivalent_wavevectors": 6, "frequency_cm-1": 59, "speed_km_per_s": 4.1, "lifetime_ps": 6.0, "percent_of_heat": 5.1}, {"branch": 5, "at": "q = (0, 1/5, 1)", "equivalent_wavevectors": 6, "frequency_cm-1": 55, "speed_km_per_s": 3.8, "lifetime_ps": 5.9, "percent_of_heat": 4.3}, {"branch": 1, "at": "q = (0, 1/5, 1)", "equivalent_wavevectors": 6, "frequency_cm-1": 27, "speed_km_per_s": 2.3, "lifetime_ps": 16, "percent_of_heat": 4.3}, {"branch": 3, "at": "q = (0, 0, 1)", "equivalent_wavevectors": 2, "frequency_cm-1": 30, "speed_km_per_s": 3.4, "lifetime_ps": 16, "percent_of_heat": 3.8}, {"branch": 2, "at": "q = (1/5, 0, 1)", "equivalent_wavevectors": 6, "frequency_cm-1": 32, "speed_km_per_s": 2.5, "lifetime_ps": 9.9, "percent_of_heat": 3.2}], "heat_capacity_weighted_anharmonic_linewidth_percent_of_frequency": 2.7, "cubic_forces_at_classical_thermal_displacements_percent_of_harmonic": 16, "four_phonon_percent_of_heat_carrying_phonons_scattering": 6, "tunnelling_percent_of_conductivity": 25}, "structure": {"cell": {"a": 8.612, "c": 40.181}, "sites": [["Ca", "18e", 0.4117, 0, 0.25], ["Sc", "6a", 0, 0, 0.25], ["Sc", "6b", 0, 0, 0], ["Se", "36f", 0.0146, 0.3013, 0.8022], ["O", "36f", 0.0643, 0.232, 0.3925], ["O", "36f", 0.0688, 0.2184, 0.0316], ["O", "36f", 0.1018, 0.2264, 0.2184]], "relaxed_in": "r²SCAN", "starting_structure": "a guess, made by putting other elements into another crystal's structure, and relaxing or resizing it with learned potentials"}, "ground_state": {"method": "r²SCAN", "program": "dft", "energy_above_hull_meV_per_atom": 0, "magnetic_order": "none"}, "notes_on_the_results": {"notes": ["The conductivity would be 5% higher without four-phonon scattering, and unchanged in the relaxation-time approximation.", "Our own correction for the longest sound waves, which phono3py's mesh samples poorly, gives 17% of the conductivity.", "The grains' walls are taken to scatter every phonon. The conductivity in grains includes 0.41 W/(m K) of tunnelling, which was calculated again with the walls' scattering added to the modes' widths. The values by axis within one grain include tunnelling.", "Tunnelling isn't calculated again for the mean values without four-phonon scattering and with one isotope of each element, but is held at 0.41 W/(m K).", "By the fitted force constants, the lowest optical mode at Γ is 58 cm⁻¹, moving the atoms mostly perpendicular to c, with 49% of its kinetic energy on Se, 34% on O (14% on O1 and 11% on O3) and 11% on Ca; and the lowest mode of the waves that double the cell, at q = (0, 1/2, 1), is 34 cm⁻¹, with 54% of its kinetic energy on Se, 26% on O (12% on O3) and 13% on Sc. Under 40 cm⁻¹ the fit can be off by tens of cm⁻¹, and can hide a weak instability. A mode can be low because its atoms are heavy, so these shares needn't show which atom is held most loosely.", "A separate calculation of its harmonic spectrum, by frozen waves, found no imaginary mode at its own wavevectors."]}, "run_times": {"this_property": ["Drawing of randomly displaced supercells: 4 s on 4 vCPUs (AMD EPYC).", "r²SCAN single point, 30 runs: from 17 s (174 atoms, 2 k-points) to 76 s (174 atoms, 4 k-points) on 16 vCPUs, summing to 19 min.", "r²SCAN DFPT permittivity and Born charges with their ground state (58 atoms, 16 k-points, further k-points of its own for the field's response): 1.8 min on 16 vCPUs (Intel Xeon).", "phono3py and FourPhonon, phonon Boltzmann transport with three-phonon scattering and randomly sampled four-phonon processes, after a fit of force constants to given forces (58 atoms, 75 three-phonon q-points): 7.0 min on 16 vCPUs (AMD EPYC).", "Together these used 7.4 vCPU-hours."]}}